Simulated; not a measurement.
{"series": "Competing phases: perovskite SrTiO₃ with 7 M for Sr in 8 formula units, with its cations in a quasi-random order, stress-free", "what_changes": "M", "about": "These values are gathered from the members' own records, and the series may have further members that aren't given here. A pair of members is compared in the methods that have both. The methods disagree on it if two put it in opposite orders, each by more than any stated margin, and it's otherwise too close to tell if one is within that margin. Signs are counted likewise. A percentage is null where the mean size is within the margin. Agreement between methods doesn't show that they're right.", "quantities": [{"quantity": "its energy over the compounds into which it could split, in meV per formula unit", "methods_and_checks": ["DFT in VASP at 0 K, in small ordered cells, from structures that the learned potential PET-MAD proposed. Each functional has its own relaxations, but for HSE06, which is on the r²SCAN+rVV10 structures. For such cells it has no check against measurements. A doped cell is one arrangement in one shape of cell, either of which can decide the sign of a change."], "members": [{"member": "Ba", "r²SCAN+rVV10": 11.2, "PBEsol": 8.6, "LDA": 9.2, "HSE06": 12.7}, {"member": "Ca", "r²SCAN+rVV10": 34.1, "PBEsol": 30.0, "LDA": 33.1, "HSE06": 28.2}], "agreement": {"margin": 1.5, "all methods": {"on_each_member's_sign": {"agree": 2, "disagree": 0}, "on_each_pair's_order": {"agree": 1, "disagree": 0}}, "PBEsol against r²SCAN+rVV10": {"on_each_member's_sign": {"agree": 2, "disagree": 0}, "on_each_pair's_order": {"agree": 1, "disagree": 0}, "mean_difference": -3.35, "mean_absolute_difference_as_percent_of_the_mean_size": 14.8, "mean_absolute_difference_in_changes_between_members_as_percent_of_their_mean_size": 6.6}, "LDA against r²SCAN+rVV10": {"on_each_member's_sign": {"agree": 2, "disagree": 0}, "on_each_pair's_order": {"agree": 1, "disagree": 0}, "mean_difference": -1.5, "mean_absolute_difference_as_percent_of_the_mean_size": 6.6, "mean_absolute_difference_in_changes_between_members_as_percent_of_their_mean_size": 4.4}, "HSE06 against r²SCAN+rVV10": {"on_each_member's_sign": {"agree": 2, "disagree": 0}, "on_each_pair's_order": {"agree": 1, "disagree": 0}, "mean_difference": -2.2, "mean_absolute_difference_as_percent_of_the_mean_size": 16.3, "mean_absolute_difference_in_changes_between_members_as_percent_of_their_mean_size": 32.3}}}]}